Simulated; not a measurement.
{"film": "amorphous In–Zn oxide (In:Zn = 5:1)", "defect": "an added H₂ molecule", "series": "H₂ molecules in amorphous In–Zn oxide (In:Zn = 5:1), from site to site", "method": "Plane-wave PAW DFT in our DFT code, at the one k-point (¼, ¼, ¼) and at the film's own fixed lattice. r²SCAN found the structures, with the middle of a smooth cutoff at 330 eV in the searches and then at 540 eV. HSE06, DD-PBE0 and HISS are single points at those structures, at 510 eV. DD-PBE0 has 1/ε∞ = 0.244 of exact exchange, by the film's calculated ε∞, and HISS is a double range-separated hybrid. An even number of electrons was relaxed without spin, and then tested for a lower magnetic state in r²SCAN, but in the hybrids only at saddles with a narrow gap. \"HSE06, relaxed\" is no single point, but has each structure converged again in HSE06. At each charge DFT relaxed starting structures about the site, and for a full shell that stayed there a learned potential proposed more. The lowest form at the site was taken, which needn't be the lowest in the cell. Where hops were searched, it then settled, step by step, into any lower minimum that it reaches with its electrons kept, either over less than 0.2 eV or, if that minimum is no hop away, by a way no higher than its lowest hop. Values are for the settled form unless they say otherwise. Only intact H₂ was searched, and a split pair may lie lower. Its turning is treated as a harmonic vibration, which is crude in a wide void. A hop moves an O or H by over 1.5 Å to another site, or changes what an H is bonded to. It keeps any trapped electrons at every minimum and saddle on its way, and in r²SCAN has a barrier back of at least 0.15 eV. Its barrier is r²SCAN's highest saddle over the start, with no zero-point energy or correction for images. Where it has several, those within 0.1 eV of that one were tested too, and some lower ones, as where its prefactor is large. Its rate adds the waiting time over any of them that lengthens the wait by a quarter or more in some method. An untested one may still be the slowest. A rate is along that one way, and counts no time in any minimum but the start. A hop's end may fall further. A single hop may be undone, so these aren't the activation energies of diffusion. Climbing-image nudged elastic bands (NEBs) ran towards the likeliest neighbouring minima. A saddle was sought at each hump, and any that converged was relaxed down both sides, until saddles, or NEBs with no hump, joined the two ends, or a few rounds had run. The lowest hops found are given, with each sort of end in turn. Rates are from harmonic transition-state theory with quantum modes and no thermal expansion, times Skodje and Truhlar's tunnelling factor for a parabolic barrier. A prefactor is one saddle's rate divided by exp(−barrier/kT), so it includes the zero-point energy, which the barrier leaves out. Every method's rate has r²SCAN's prefactor, in which any other mode within 15 cm⁻¹ of zero counts as 15. The modes are the whole cell's, at the lower cutoff. Structures and charges are r²SCAN's. In, Ga and Zn count as bonded to O within 2.65, 2.35 and 2.5 Å, and to H within 2.45, 2.2 and 2.25. A bond to O is broken or made if it passes that by 0.15 Å on both sides. Coordinates are in Å from the O, the vacant site, the H or the middle of two H.", "film's_making": "The film is modelled by 7 cubic, periodic and stoichiometric cells of 174 atoms, with no surface and no hydrogen of their own. A learned potential cooled each from a melt, at 30 K/ps from 1,900 to 700 K, at no pressure. Most compositions were cooled more slowly, but those like this one then tend to crystallise. 1 more of this film's cells was dropped for beginning to crystallise. r²SCAN relaxed the cells to zero pressure, though a cube keeps a shear stress of about 1 GPa, and aged them: it put a vacancy (neutral, and +2) or a proton at each O, or a hydride beside each metal atom, relaxed, undid that and relaxed again, and kept any form that was over 0.04 eV lower with no O–O or metal–metal bond. A wider search can still find lower ones. A sputtered or ALD film isn't made so, and its structure may differ.", "known_errors": "At 34 sites r²SCAN's search was repeated with twice the effort and another seed. Of their 50 lowest barriers, 37 stayed within 0.05 eV. The rest moved by a median of 24%, and three several-fold, mostly as the defect began in another form. At the full cutoff and with opposite finite differences, 12 hops' r²SCAN prefactors moved by 0.08 of a decade (root mean square; 20%), but the harmonic approximation itself wasn't tested. Converged again in cells eight times as large, in r²SCAN at the lower cutoff, 61 barriers moved by 0.10 eV (root mean square; 12% of their mean), and most where the defect rearranges the film widely. Nine more had saddles whose filled level lay over r²SCAN's conduction edge or within 0.3 eV of it, and at least four of those ionised. Even with their electrons kept at the defect, the nine fell by 25% on average (17% in HSE06 at those structures), and two by over 75%. At the same structures, 31 r²SCAN barriers differed in VASP by 0.05 eV (root mean square; 6%). Against the RPA at the same structures, 36 barriers of defects with H were on average 12% lower in r²SCAN, and 7 to 8% in HSE06 and DD-PBE0, while HISS's scattered by 12%. For 24 of bare vacancies, the root mean square difference was 5% in HSE06 and DD-PBE0, 10% in r²SCAN and 14% in HISS.", "lab_check": "We found no measured barrier or rate that is known to be this defect's, so these values are unchecked. Models of films' anneals and transistors' drift that were built on like calculations have missed their tests against measurements.", "cell": {"atoms": "In60 Zn12 O102", "side_Å": 13.31, "film's_density_g/cm³": 6.63}, "site": "cell 2, site 143, an O that was chosen beside its cell's widest void", "charges": [{"charge": "0", "start": {"hydrogen_is": "H₂", "hydrogen": [{"nearest_O_Å": 2.443, "other_H_Å": 0.749, "Bader_charge_e": -0.03}, {"nearest_O_Å": 2.62, "other_H_Å": 0.749, "Bader_charge_e": 0.02}]}, "search": "66 relaxations at neighbouring places, 37 NEBs and 42 saddles", "hops": [{"hop": "from H₂ to one H on metal and a hydroxyl", "saddles_on_the_way": 1, "H_moves_Å": [1.57, 1.37], "film's_change": {"furthest_move": "O by 0.89 Å", "move_over_0.5_Å": "1 O", "bonds_broken": "1 In–O"}, "saddle": {"its_unstable_mode_moves_most": "H", "hydrogen": [{"nearest_O_Å": 1.291, "next_O_Å": 2.91, "between_those_O_Å": 3.31, "nearest_O's_metals": "Zn at 1.98 Å (4 O), Zn at 2.07 Å (4 O), In at 2.12 Å (6 O)", "other_H_Å": 0.943, "Bader_charge_e": 0.38}, {"nearest_O_Å": 2.228, "its_metals": "In at 2.05 Å (5 O)", "other_H_Å": 0.943, "Bader_charge_e": -0.39}], "atoms_within_3.5_Å_of_the_moving_H_xyz": "H 0.00 0.00 0.00; H 0.93 -0.15 0.07; O -1.28 0.17 0.09; Zn -1.61 -0.96 1.78; In 2.11 0.71 -1.37; In -1.63 1.90 1.27; O 0.36 1.52 -2.45; O 1.53 -1.19 -2.23; Zn -2.71 -0.03 -1.27; O 1.85 2.46 -0.26; O -1.07 -2.69 1.49; O -1.48 0.57 3.00; In -0.38 -1.38 -3.13", "imaginary_wavenumber_cm⁻¹": 705}, "end": {"hydrogen_is": "one H on metal and a hydroxyl", "hydrogen": [{"nearest_O_Å": 1.009, "next_O_Å": 2.84, "between_those_O_Å": 3.28, "nearest_O's_metals": "Zn at 2.02 Å (4 O), Zn at 2.15 Å (4 O), In at 2.17 Å (6 O)", "other_H_Å": 1.392, "Bader_charge_e": 0.56}, {"nearest_O_Å": 2.379, "its_metals": "In at 1.87 Å (5 O)", "other_H_Å": 1.392, "Bader_charge_e": -0.46}]}, "end_over_the_start_eV": {"r²SCAN": 0.25, "HSE06": 0.15, "DD-PBE0": 0.15, "HISS": 0.16, "HSE06, relaxed": 0.16}, "barrier_eV": {"r²SCAN": 0.42, "HSE06": 0.42, "DD-PBE0": 0.42, "HISS": 0.5, "HSE06, relaxed": 0.43}, "barrier's_range_across_methods": {"eV": 0.08, "percent_of_their_mean": 18}, "zero-point_change_eV": -0.02, "rates": {"100 °C": {"prefactor_THz": 0.55, "log10_of_the_rate_per_second": {"r²SCAN": 6.1, "HSE06": 6.1, "DD-PBE0": 6.0, "HISS": 5.0, "HSE06, relaxed": 5.9}, "range_in_decades": 1.1, "H's_rate_over_D's": 2.5}, "250 °C": {"prefactor_THz": 0.28, "log10_of_the_rate_per_second": {"r²SCAN": 7.4, "HSE06": 7.4, "DD-PBE0": 7.4, "HISS": 6.7, "HSE06, relaxed": 7.3}, "range_in_decades": 0.8, "H's_rate_over_D's": 2.3}, "400 °C": {"prefactor_THz": 0.18, "log10_of_the_rate_per_second": {"r²SCAN": 8.1, "HSE06": 8.1, "DD-PBE0": 8.1, "HISS": 7.5, "HSE06, relaxed": 8.0}, "range_in_decades": 0.6, "H's_rate_over_D's": 2.1}}}, {"hop": "H₂ moves to another place", "saddles_on_the_way": 1, "H_moves_Å": [3.64, 3.52], "film's_change": {"furthest_move": "O by 0.59 Å", "move_over_0.5_Å": "1 O", "bonds_broken": "1 In–O"}, "saddle": {"its_unstable_mode_moves_most": "H", "hydrogen": [{"nearest_O_Å": 2.247, "other_H_Å": 0.755, "Bader_charge_e": -0.09}, {"nearest_O_Å": 2.029, "other_H_Å": 0.755, "Bader_charge_e": 0.06}], "atoms_within_3.5_Å_of_the_moving_H_xyz": "H 0.00 0.00 0.00; H 0.74 -0.05 -0.12; O -1.40 1.72 -0.33; Zn -1.51 0.17 -1.66; In 0.08 2.29 1.01; O -0.93 -1.60 -1.83; O 2.23 -1.41 0.11; In 0.72 -2.42 -0.96; Zn 2.00 -0.55 1.78; O 0.78 0.90 2.47; O 1.99 2.30 0.04; O 0.13 -3.18 0.87; O -3.34 -0.03 -0.82; In -3.15 1.07 0.95", "imaginary_wavenumber_cm⁻¹": 177}, "end": {"hydrogen_is": "H₂", "hydrogen": [{"nearest_O_Å": 2.416, "other_H_Å": 0.747, "Bader_charge_e": -0.02}, {"nearest_O_Å": 2.422, "other_H_Å": 0.747, "Bader_charge_e": -0.02}]}, "end_over_the_start_eV": {"r²SCAN": 0.33, "HSE06": 0.34, "DD-PBE0": 0.34, "HISS": 0.31, "HSE06, relaxed": 0.34}, "barrier_eV": {"r²SCAN": 0.49, "HSE06": 0.51, "DD-PBE0": 0.51, "HISS": 0.52, "HSE06, relaxed": 0.5}, "barrier's_range_across_methods": {"eV": 0.03, "percent_of_their_mean": 5}, "zero-point_change_eV": 0.03, "rates": {"100 °C": {"prefactor_THz": 0.35, "log10_of_the_rate_per_second": {"r²SCAN": 4.9, "HSE06": 4.6, "DD-PBE0": 4.7, "HISS": 4.5, "HSE06, relaxed": 4.7}, "range_in_decades": 0.4, "H's_rate_over_D's": 1.2}, "250 °C": {"prefactor_THz": 0.39, "log10_of_the_rate_per_second": {"r²SCAN": 6.9, "HSE06": 6.7, "DD-PBE0": 6.7, "HISS": 6.6, "HSE06, relaxed": 6.7}, "range_in_decades": 0.3, "H's_rate_over_D's": 1.3}, "400 °C": {"prefactor_THz": 0.41, "log10_of_the_rate_per_second": {"r²SCAN": 7.9, "HSE06": 7.8, "DD-PBE0": 7.8, "HISS": 7.7, "HSE06, relaxed": 7.8}, "range_in_decades": 0.2, "H's_rate_over_D's": 1.3}}}, {"hop": "from H₂ to one H on metal and a hydroxyl", "saddles_on_the_way": 1, "H_moves_Å": [0.61, 1.41], "film's_change": {"furthest_move": "Zn by 1.39 Å", "move_over_0.5_Å": "1 Zn", "bonds_broken": "1 In–O and 1 Zn–O"}, "saddle": {"its_unstable_mode_moves_most": "H", "hydrogen": [{"nearest_O_Å": 2.28, "its_metals": "Zn at 1.76 Å (3 O)", "other_H_Å": 0.919, "Bader_charge_e": -0.35}, {"nearest_O_Å": 1.363, "next_O_Å": 2.75, "between_those_O_Å": 3.39, "nearest_O's_metals": "Zn at 1.92 Å (4 O), Zn at 1.94 Å (4 O), In at 2.18 Å (5 O)", "other_H_Å": 0.919, "Bader_charge_e": 0.36}], "atoms_within_3.5_Å_of_the_moving_H_xyz": "H 0.00 0.00 0.00; H -0.32 0.56 -0.65; O 0.48 -0.93 0.88; Zn -2.07 0.39 -0.83; In -0.85 -2.45 0.06; Zn 2.36 -1.03 0.39; O 0.47 2.45 1.16; Zn 0.44 -0.41 2.72; O 0.49 -2.35 -1.51; O -2.41 -1.46 -0.79; O 3.12 0.73 0.35; O -2.76 1.66 0.62; In -1.45 2.35 2.09", "imaginary_wavenumber_cm⁻¹": 619}, "end": {"hydrogen_is": "one H on metal and a hydroxyl", "hydrogen": [{"nearest_O_Å": 2.546, "its_metals": "Zn at 1.58 Å (3 O)", "other_H_Å": 1.573, "Bader_charge_e": -0.41}, {"nearest_O_Å": 0.997, "next_O_Å": 2.7, "between_those_O_Å": 3.32, "nearest_O's_metals": "Zn at 1.96 Å (4 O), Zn at 2.01 Å (4 O), In at 2.30 Å (5 O)", "other_H_Å": 1.573, "Bader_charge_e": 0.58}]}, "end_over_the_start_eV": {"r²SCAN": 0.31, "HSE06": 0.22, "DD-PBE0": 0.22, "HISS": 0.26, "HSE06, relaxed": 0.23}, "barrier_eV": {"r²SCAN": 0.63, "HSE06": 0.62, "DD-PBE0": 0.62, "HISS": 0.74, "HSE06, relaxed": 0.61}, "barrier's_range_across_methods": {"eV": 0.13, "percent_of_their_mean": 20}, "zero-point_change_eV": -0.01, "rates": {"100 °C": {"prefactor_THz": 4.9, "log10_of_the_rate_per_second": {"r²SCAN": 4.2, "HSE06": 4.4, "DD-PBE0": 4.3, "HISS": 2.6, "HSE06, relaxed": 4.4}, "range_in_decades": 1.7, "H's_rate_over_D's": 2.1}, "250 °C": {"prefactor_THz": 2.9, "log10_of_the_rate_per_second": {"r²SCAN": 6.4, "HSE06": 6.5, "DD-PBE0": 6.5, "HISS": 5.3, "HSE06, relaxed": 6.5}, "range_in_decades": 1.2, "H's_rate_over_D's": 2.0}, "400 °C": {"prefactor_THz": 2.1, "log10_of_the_rate_per_second": {"r²SCAN": 7.6, "HSE06": 7.7, "DD-PBE0": 7.7, "HISS": 6.7, "HSE06, relaxed": 7.7}, "range_in_decades": 1.0, "H's_rate_over_D's": 1.9}}}]}], "note_on_the_runs": "A run of rough relaxations has up to four, with the time of all and the steps of the longest.", "run_times": ["rough r²SCAN relaxations of a search, in our DFT code, 9 runs (176 atoms): 137 to 893 s each on 8 vCPUs (AMD EPYC, Intel Xeon).", "rough r²SCAN bands, with their saddles and descents, in our DFT code, 19 runs (176 atoms): 100 to 4,919 s each on 8 vCPUs (AMD EPYC, Intel Xeon).", "rough r²SCAN relaxations of a search, in our DFT code, 9 runs (176 atoms): 153 to 4,216 s each on 4 vCPUs (AMD EPYC, Intel Xeon).", "rough r²SCAN bands, with their saddles and descents, in our DFT code, 18 runs (176 atoms): 249 to 4,312 s each on 4 vCPUs (AMD EPYC, Intel Xeon).", "r²SCAN saddle search and single point, in our DFT code, 3 runs (176 atoms): 218 to 261 s each on 8 vCPUs (AMD EPYC).", "single points in HSE06, DD-PBE0, HISS, with the search for lower states, in our DFT code, 6 runs (176 atoms): 42 to 66 s each on one H100.", "HSE06 saddle search and single point, in our DFT code, 3 runs (176 atoms): 35 to 46 s each on one H100.", "r²SCAN relaxation and single point, in our DFT code, 3 runs (176 atoms): 168 to 189 s each on 8 vCPUs (AMD EPYC).", "HSE06 relaxation and single point, in our DFT code, 3 runs (176 atoms): 23 to 38 s each on one H100.", "the whole cell's rough r²SCAN force constants, by finite differences, in our DFT code, 4 runs (176 atoms): 220 to 237 s each on one H100."]}